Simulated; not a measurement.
{"formula": "LaCu2GaSi", "space_group": "P4/nmm", "property": "plasma frequency and Fermi velocity", "method": {"name": "r²SCAN", "program": "The DFT code and BoltzTraP2 26.3.1", "known_error": "In our tests on 28 metals, its plasma frequencies missed the measured ones by 13% in the median and were mostly too high, most of all in the magnets Fe and FeSn, at 1.7 and 2.6 times the measured."}, "notes": ["BoltzTraP2 interpolated the bands from 288 irreducible k-points. The sums over the Fermi surface are at 300 K, without spin–orbit coupling. The plasma frequency is Drude's, unscreened. All electrons are taken to have one mean free path λ, which isn't calculated. Correlations that make electrons heavier are left out."], "values": {"plasma_frequency_eV": 5.07, "rms_fermi_velocity_1e5_m_per_s": 6.6, "resistivity_times_mean_free_path_1e-16_ohm_m2": 13.8, "lowest_plasma_frequency_eV": 4.45, "highest_plasma_frequency_eV": 5.35, "resistivity_times_mean_free_path_along_best_axis_1e-16_ohm_m2": 12.4, "resistivity_times_mean_free_path_along_worst_axis_1e-16_ohm_m2": 17.9}, "structure": {"origin_choice": 2, "cell": {"a": 4.18, "c": 10.073}, "sites": [["La", "2c", 0.25, 0.25, 0.2406], ["Cu", "2a", 0.75, 0.25, 0], ["Cu", "2c", 0.25, 0.25, 0.6377], ["Ga", "2b", 0.75, 0.25, 0.5], ["Si", "2c", 0.25, 0.25, 0.875]], "relaxed_in": "r²SCAN", "starting_structure": "a guess, made by putting other elements into another crystal's structure, and relaxing or resizing it with learned potentials"}, "ground_state": {"method": "r²SCAN", "program": "dft", "energy_above_hull_meV_per_atom": 0, "magnetic_order": "none"}, "notes_on_the_results": {"notes": ["The plasma frequency is 5.35 eV in the ab plane and 4.45 along c, with a root mean square of 5.07. On their own k-mesh, these sums have 0.40 states per eV and atom at the Fermi level.", "The resistivity times λ is 12.4 × 10⁻¹⁶ Ω m² in the ab plane and 17.9 along c, with a harmonic mean of 13.8."]}, "run_times": {"this_property": ["r²SCAN single point with band energies (10 atoms, 256 k-points, bands at 50 k-points): 19 s on 4 vCPUs (AMD EPYC).", "r²SCAN single point with band energies, 4 runs (10 atoms, 256 k-points): from 9 s (bands at 126 k-points) to 20 s (bands at 320 k-points) on 16 vCPUs (AMD EPYC), summing to 62 s.", "BoltzTraP2, band interpolation and Boltzmann transport, 3 runs (10 atoms, 5 bands): from 8 s (50 irreducible k-points) to 8 s (288 irreducible k-points) on 4 vCPUs (Intel Xeon), summing to 24 s.", "Together these used 19 vCPU-minutes."]}}